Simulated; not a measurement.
{"material": "Cmc2₁ Bi₂SiO₅(110) on Pnma La₂TiO₅(001)", "family": "junctions of semiconductors and insulators", "design": {"substrate": "La2TiO5", "film": "Bi2SiO5", "fit": 1}, "method": "One abrupt interface between two stoichiometric slabs in vacuum, at 0 K, with the film strained to the substrate. Indices are on the axes of each space group's standard setting. Each crystal was relaxed beforehand in r²SCAN+rVV10 in VASP. The learned potential PET-MAD ranked its faces and endings, and with D3 chose the arrangement, and but for magnetic metals and some other magnets set the film's thinning and inner displacements and each slab's far face, which DFT holds as they are. r²SCAN+rVV10 in our DFT code (PAW, 480 eV, dipole correction) relaxed up to 6 Å on each side of the interface, and the same atoms of each slab alone, for up to three pairs of endings. The values are those of the pair with the highest work of separation less the cost of its two cuts, which is the potential's less what the bare slabs gain in DFT. Band edges are those of the unstrained bulk crystals in HSE06, plus any spin–orbit shift, lined up by the atoms' potentials in each slab's middle, and followed to the interface along any field there. The spin–orbit shifts of Bi₂SiO₅ are HSE06's own, on that build. They're how far the whole zone's edges move, against the mean potential, when the coupling is turned on. The spin–orbit shifts of La₂TiO₅ are from r²SCAN in VASP.", "check_against_measurements": {"summary": "The valence offsets were compared with published measurements on 103 pairs, whatever face was measured, and the conduction offsets on 40, many of them derived from measured gaps. They were 0.91 and 0.93 eV off (root mean square). Half of the valence offsets were within 0.38 eV, but 19 missed by over 1 eV, and the worst by 3.9 eV. Sorted afterwards, those with a face that is said to be made neutral by a partly filled plane, or with a warning of a field, did no better than predicting no change, and those with a gap of over 6 eV were about 1.2 eV off. The work and the dipole are unchecked. About a fifth of the library was added after this comparison: most of its magnets, ordered alloys and semimetals, every crystal of over 24 atoms, and those with Pr, Nd or a noble gas.", "properties": {"valence offset": {"bar": "missed, with a mean error in a change of 0.92 eV, against a bar of 0.35 and 1.76 for predicting no change", "least_change_taken_as_resolved": "0.95 eV"}, "conduction offset": {"bar": "missed, with a mean error in a change of 0.70 eV, against a bar of 0.35 and 1.42 for predicting no change", "least_change_taken_as_resolved": "0.95 eV"}}}, "known_limit": "Our DFT code often warns that a k-mesh, which is shifted off Γ, lacks the crystal's symmetry. For 107 bulk crystals with that warning, the HSE06 gaps were within 0.1 eV of VASP's. Its effect on the slabs is untested.", "warnings": ["Only those faces of La₂TiO₅ that have small cells were tried, so it may have one of lower energy.", "Nothing tests how far the two crystals would react in time, or whether this interface could be grown. Other faces, endings or oxygen contents can give very different values."], "caution": "Some of these results are doubtful; see the notes after them.", "substrate": {"formula": "La2TiO5", "space_group": "Pnma", "lattice_lengths_A": [10.996, 3.919, 11.378], "face": "(001)", "cells_in_the_ending": 1, "outer_planes_before_relaxing": "O, La at 0.3 Å, TiO₂ at 1.0 Å, O at 1.5 Å", "on_the_relaxed_bare_face": "each element's outermost atom lies at a depth of 0.0 Å for O, 0.4 Å for La and 0.9 Å for Ti", "hse06_gap_eV": 5.09, "r2scan_rvv10_gap_without_spin_orbit_coupling_eV": 3.82, "spin_orbit_coupling_included": true, "bare_ionisation_energy_eV": 6.31, "bare_electron_affinity_eV": 1.21}, "film": {"formula": "Bi2SiO5", "space_group": "Cmc2_1", "lattice_lengths_A": [15.134, 5.467, 5.31], "face": "(110)", "cells_in_the_ending": 1, "outer_planes_before_relaxing": "BiO, O₃ at 1.0 Å, Si at 1.4 Å, Bi at 1.7 Å", "on_the_relaxed_bare_face": "each element's outermost atom lies at a depth of 0.0 Å for Bi, 0.5 Å for O and 1.8 Å for Si", "note": "The lattice lengths are the unstrained crystal's, and the bare levels the strained film's.", "hse06_gap_eV": 3.65, "r2scan_rvv10_gap_without_spin_orbit_coupling_eV": 3.26, "spin_orbit_coupling_included": true, "bare_ionisation_energy_eV": 6.03, "bare_electron_affinity_eV": 2.38}, "fit": "2 cells of Bi₂SiO₅(110) on 2 of La₂TiO₅(001), with [1-10] along [010], in 86.2 Å² and 256 atoms; the film is strained by +3.5% and −2.6% in the plane and +0.4% along its normal", "values": {"valence_offset_eV": 0.73, "conduction_offset_eV": -0.72, "work_of_separation_J_per_m2": 1.64, "shortest_distance_across_A": 1.96, "interface_dipole_eV": 0.45, "alignment": "straddling (type I), with the lower conduction edge in Bi₂SiO₅ and the higher valence edge in Bi₂SiO₅"}, "standard_errors": {}, "definitions": {"valence_offset_eV": "The film's valence edge less the substrate's.", "conduction_offset_eV": "The film's conduction edge less the substrate's.", "work_of_separation_J_per_m2": "The energy to part the interface into two relaxed slabs, with the film still strained.", "shortest_distance_across_A": "The shortest distance between an atom of the substrate and one of the film.", "interface_dipole_eV": "How far joining raises the film's levels against the substrate's, from where a common vacuum level puts them."}, "search": ["the learned potential PET-MAD, with D3's dispersion, relaxed 48 placings of 3 pairs of endings, and has a work of separation of 1.68 J/m² for this one", "La₂TiO₅ ends, before relaxing and in one cell of its face, in O, La at 0.3 Å, TiO₂ at 1.0 Å, O at 1.5 Å", "Bi₂SiO₅ ends, before relaxing and in one cell of its face, in BiO, O₃ at 1.0 Å, Si at 1.4 Å, Bi at 1.7 Å"], "other_endings": ["in the same DFT with La₂TiO₅ ending in La, O at 0.3 Å, TiO₂ at 2.0 Å, O at 2.6 Å, which ranks 0.65 J/m² behind: valence offset +0.22 eV, conduction offset −1.22 eV, dipole +0.83 eV and work of separation 1.03 J/m², with a bare ionisation energy of 5.42 eV for La₂TiO₅ and Bi–O nearest across (its joined cell's furthest atom, of O, moved 2.13 Å; less sure, for a rearranged joined cell and a rearranged bare slab)", "in the same DFT with La₂TiO₅ ending in O, La at 0.5 Å, O at 0.8 Å, TiO at 2.6 Å (the cut goes through a plane of TiO₂, and leaves it partly filled, with O), which ranks 0.71 J/m² behind: valence offset +0.35 eV, conduction offset −1.10 eV, dipole +0.95 eV and work of separation 1.04 J/m², with a bare ionisation energy of 5.44 eV for La₂TiO₅ and Bi–O nearest across (its joined cell's furthest atom, of O, moved 2.28 Å; less sure, for a rearranged joined cell and a rearranged bare slab)"], "bonding": "shortest distance across 1.96 Å (O–Ti, the film's atom first); contacts within 1.17 times their covalent radii and 0.7 Å of both atoms' shortest: O–Ti 2.3 per nm² at 1.96–2.02 Å, Bi–O 4.6 per nm² at 2.11–2.36 Å, O–La 3.5 per nm² at 2.40–2.57 Å", "structure": {"cell_A": [[7.839, 0.0, 0.0], [0.0, 10.996, 0.0], [0.0, 0.0, 56.0]], "symbols": "O La O O Ti O La O O La O Ti O O La O O La O O Ti O La O O La O Ti O O La O O La O O Ti O La O O La O Ti O O La O O La O O Ti O La O O La O Ti O O La O O La O O Ti O La O O La O Ti O O La O O La O O Ti O La O O La O Ti O O La O O La O O Ti O La O O La O Ti O O La O O La O O Ti O La O O La O Ti O O La O Bi O O O O Si Bi O O Bi Si O O O O Bi Bi O O O O Si Bi O O Bi Si O O O O Bi Bi O O O O Si Bi O O Bi Si O O O O Bi Bi O O O O Si Bi O O Bi Si O O O O Bi Bi O O O O Si Bi O O Bi Si O O O O Bi Bi O O O O Si Bi O O Bi Si O O O O Bi Bi O O O O Si Bi O O Bi Si O O O O Bi Bi O O O O Si Bi O O Bi Si O O O O Bi", "substrate_atoms": 128, "positions_from_the_learned_potential_A": [[2.94, 2.51, 6.51], [0.98, 3.83, 6.73], [2.94, 5.24, 7.37], [2.95, 8.78, 7.07], [0.97, 8.96, 7.5], [0.98, 10.55, 8.21], [2.94, 1.13, 8.41], [0.98, 2.5, 8.64], [0.98, 7.91, 8.94], [2.94, 6.41, 9.24], [0.98, 5.17, 10.02], [0.99, 3.42, 10.31], [2.94, 2.94, 10.33], [2.94, 10.93, 10.58], [0.98, 9.54, 11.0], [2.94, 8.01, 11.31], [0.98, 3.0, 12.1], [2.94, 1.49, 12.4], [0.98, 0.09, 12.87], [0.98, 8.11, 13.12], [2.94, 7.63, 13.16], [2.94, 5.91, 13.64], [0.98, 4.45, 14.15], [2.94, 3.09, 14.31], [2.94, 8.59, 14.79], [0.98, 9.94, 14.95], [2.94, 0.41, 15.46], [2.94, 2.13, 15.94], [0.98, 2.61, 15.98], [0.98, 5.59, 16.23], [2.94, 6.99, 16.7], [0.98, 8.5, 17.01], [2.94, 2.49, 17.79], [0.98, 4.0, 18.09], [2.94, 5.41, 18.56], [2.94, 8.38, 18.81], [0.98, 8.87, 18.85], [0.98, 10.59, 19.33], [2.94, 1.05, 19.84], [0.98, 2.41, 20.0], [0.98, 7.91, 20.48], [2.94, 6.55, 20.64], [0.98, 5.09, 21.15], [0.98, 3.37, 21.63], [2.94, 2.88, 21.67], [2.94, 10.9, 21.92], [0.98, 9.5, 22.39], [2.94, 7.99, 22.69], [0.98, 3.01, 23.47], [2.91, 1.47, 23.84], [0.95, 0.02, 24.26], [1.0, 7.21, 24.34], [2.89, 7.55, 24.51], [3.17, 5.95, 25.34], [0.97, 4.8, 25.28], [2.7, 3.11, 25.9], [2.71, 8.69, 25.94], [0.93, 10.28, 26.61], [3.12, 0.45, 26.4], [2.98, 1.93, 27.34], [1.0, 1.69, 27.58], [0.94, 5.75, 27.39], [2.85, 7.0, 27.79], [1.02, 8.72, 28.47], [6.86, 2.51, 6.51], [4.9, 3.83, 6.73], [6.86, 5.24, 7.37], [6.87, 8.78, 7.07], [4.89, 8.96, 7.5], [4.9, 10.55, 8.21], [6.86, 1.13, 8.41], [4.9, 2.5, 8.64], [4.9, 7.91, 8.94], [6.86, 6.41, 9.24], [4.9, 5.17, 10.02], [4.91, 3.42, 10.31], [6.86, 2.94, 10.33], [6.86, 10.93, 10.58], [4.9, 9.54, 11.0], [6.86, 8.01, 11.31], [4.9, 3.0, 12.1], [6.86, 1.49, 12.4], [4.9, 0.09, 12.87], [4.9, 8.11, 13.12], [6.86, 7.63, 13.16], [6.86, 5.91, 13.64], [4.9, 4.45, 14.15], [6.86, 3.09, 14.31], [6.86, 8.59, 14.79], [4.9, 9.94, 14.95], [6.86, 0.41, 15.46], [6.86, 2.13, 15.94], [4.9, 2.61, 15.98], [4.9, 5.59, 16.23], [6.86, 6.99, 16.7], [4.9, 8.5, 17.01], [6.86, 2.49, 17.79], [4.9, 4.0, 18.09], [6.86, 5.41, 18.56], [6.86, 8.38, 18.81], [4.9, 8.87, 18.85], [4.9, 10.59, 19.33], [6.86, 1.05, 19.84], [4.9, 2.41, 20.0], [4.9, 7.91, 20.48], [6.86, 6.55, 20.64], [4.9, 5.09, 21.15], [4.9, 3.37, 21.63], [6.86, 2.88, 21.67], [6.86, 10.9, 21.92], [4.9, 9.5, 22.39], [6.86, 7.99, 22.69], [4.89, 3.01, 23.5], [6.88, 1.48, 23.84], [4.92, 0.15, 24.08], [4.91, 8.12, 24.47], [6.86, 7.51, 24.5], [6.6, 5.82, 25.01], [4.87, 4.27, 25.63], [7.07, 3.16, 25.96], [7.1, 8.6, 25.98], [4.95, 9.88, 26.08], [6.66, 0.51, 26.58], [7.05, 2.09, 27.43], [4.78, 2.61, 27.45], [4.99, 5.46, 27.69], [6.92, 6.95, 28.11], [4.93, 8.5, 27.96], [6.51, 1.88, 49.49], [7.82, 9.01, 48.99], [4.91, 8.51, 48.96], [5.77, 0.73, 47.92], [2.52, 9.14, 47.88], [0.95, 9.24, 47.72], [3.7, 1.74, 47.71], [0.65, 10.76, 47.09], [0.43, 8.03, 46.67], [5.87, 9.95, 46.39], [0.44, 1.03, 46.01], [6.86, 0.7, 45.34], [4.33, 8.18, 45.91], [4.18, 10.97, 45.69], [1.64, 0.98, 44.95], [2.5, 9.76, 44.76], [4.94, 1.5, 44.18], [6.04, 9.29, 44.04], [3.28, 8.21, 43.26], [3.22, 10.95, 43.12], [0.77, 9.26, 43.08], [7.04, 9.38, 42.79], [1.69, 1.5, 42.49], [6.77, 10.83, 42.01], [6.7, 8.08, 41.78], [3.91, 9.73, 41.31], [6.4, 1.14, 41.01], [4.83, 1.05, 40.75], [2.38, 8.21, 40.67], [2.32, 10.98, 40.54], [7.38, 1.0, 39.74], [0.64, 9.75, 39.57], [3.16, 1.48, 39.06], [4.23, 9.29, 38.88], [1.47, 8.21, 38.1], [1.41, 10.95, 37.96], [6.8, 9.26, 37.92], [5.23, 9.38, 37.63], [7.72, 1.5, 37.33], [4.96, 10.83, 36.85], [4.89, 8.08, 36.62], [2.1, 9.73, 36.15], [4.59, 1.14, 35.85], [3.02, 1.05, 35.58], [0.57, 8.21, 35.51], [0.51, 10.98, 35.38], [5.57, 1.04, 34.57], [6.64, 9.94, 34.26], [1.51, 1.43, 33.99], [2.54, 9.75, 33.85], [7.48, 8.2, 32.89], [7.57, 10.95, 32.66], [4.94, 9.46, 32.46], [3.34, 9.62, 32.5], [6.74, 1.39, 31.36], [2.99, 10.93, 31.51], [2.79, 8.19, 31.8], [0.45, 9.33, 30.51], [2.51, 1.32, 30.7], [0.91, 1.28, 30.61], [6.51, 8.13, 30.27], [6.72, 10.7, 29.68], [3.21, 1.33, 29.25], [4.95, 9.52, 29.82], [6.51, 7.38, 49.49], [7.82, 3.51, 48.99], [4.91, 3.01, 48.96], [5.77, 6.22, 47.92], [2.52, 3.64, 47.88], [0.95, 3.74, 47.72], [3.7, 7.24, 47.71], [0.65, 5.27, 47.09], [0.43, 2.54, 46.67], [5.87, 4.45, 46.39], [0.44, 6.53, 46.01], [6.86, 6.2, 45.34], [4.33, 2.68, 45.91], [4.18, 5.48, 45.69], [1.64, 6.48, 44.95], [2.5, 4.26, 44.76], [4.94, 7.0, 44.18], [6.04, 3.79, 44.04], [3.28, 2.71, 43.26], [3.22, 5.45, 43.12], [0.77, 3.76, 43.08], [7.04, 3.89, 42.79], [1.69, 7.0, 42.49], [6.77, 5.33, 42.01], [6.7, 2.59, 41.78], [3.91, 4.23, 41.31], [6.4, 6.63, 41.01], [4.83, 6.55, 40.75], [2.38, 2.72, 40.67], [2.32, 5.48, 40.54], [7.38, 6.49, 39.74], [0.64, 4.25, 39.57], [3.16, 6.98, 39.06], [4.23, 3.79, 38.88], [1.47, 2.71, 38.1], [1.41, 5.45, 37.96], [6.8, 3.76, 37.92], [5.23, 3.89, 37.63], [7.72, 7.0, 37.33], [4.96, 5.33, 36.85], [4.89, 2.59, 36.62], [2.1, 4.23, 36.15], [4.59, 6.63, 35.85], [3.02, 6.55, 35.58], [0.57, 2.72, 35.51], [0.51, 5.48, 35.38], [5.55, 6.49, 34.55], [6.7, 4.06, 34.18], [1.29, 6.97, 33.98], [2.75, 3.6, 33.92], [7.74, 2.9, 32.63], [7.54, 5.5, 32.69], [5.08, 4.02, 32.48], [3.49, 3.9, 32.53], [5.91, 6.94, 32.27], [2.87, 5.37, 31.98], [3.01, 2.68, 31.5], [0.39, 4.5, 30.83], [2.74, 6.72, 31.03], [1.26, 6.61, 30.38], [6.79, 2.9, 29.18], [6.51, 5.43, 30.09], [3.9, 6.74, 29.94], [4.98, 4.07, 29.33]], "relaxed_positions_A": [[2.94, 2.51, 6.51], [0.98, 3.83, 6.73], [2.94, 5.24, 7.37], [2.95, 8.78, 7.07], [0.97, 8.96, 7.5], [0.98, 10.55, 8.21], [2.94, 1.13, 8.41], [0.98, 2.5, 8.64], [0.98, 7.91, 8.94], [2.94, 6.41, 9.24], [0.98, 5.17, 10.02], [0.99, 3.42, 10.31], [2.94, 2.94, 10.33], [2.94, 10.93, 10.58], [0.98, 9.54, 11.0], [2.94, 8.01, 11.31], [0.98, 3.0, 12.1], [2.94, 1.49, 12.4], [0.98, 0.09, 12.87], [0.98, 8.11, 13.12], [2.94, 7.63, 13.16], [2.94, 5.91, 13.64], [0.98, 4.45, 14.15], [2.94, 3.09, 14.31], [2.94, 8.59, 14.79], [0.98, 9.94, 14.95], [2.94, 0.41, 15.46], [2.94, 2.13, 15.94], [0.98, 2.61, 15.98], [0.98, 5.59, 16.23], [2.94, 6.99, 16.7], [0.98, 8.5, 17.01], [2.94, 2.49, 17.79], [0.98, 4.0, 18.09], [2.94, 5.41, 18.56], [2.94, 8.38, 18.81], [0.98, 8.87, 18.85], [0.98, 10.59, 19.33], [2.94, 1.05, 19.84], [0.98, 2.41, 20.0], [0.98, 7.91, 20.48], [2.94, 6.55, 20.64], [0.98, 5.09, 21.15], [0.98, 3.37, 21.63], [2.94, 2.88, 21.67], [2.94, 10.9, 21.92], [0.98, 9.5, 22.39], [2.94, 7.99, 22.69], [0.98, 3.02, 23.48], [2.91, 1.47, 23.84], [0.95, 0.01, 24.27], [0.99, 7.22, 24.35], [2.89, 7.54, 24.51], [3.17, 5.94, 25.33], [0.97, 4.78, 25.3], [2.71, 3.1, 25.91], [2.71, 8.67, 25.95], [0.93, 10.28, 26.6], [3.12, 0.45, 26.39], [2.96, 1.93, 27.35], [1.01, 1.69, 27.59], [0.95, 5.75, 27.42], [2.86, 7.0, 27.78], [1.01, 8.72, 28.48], [6.86, 2.51, 6.51], [4.9, 3.83, 6.73], [6.86, 5.24, 7.37], [6.87, 8.78, 7.07], [4.89, 8.96, 7.5], [4.9, 10.55, 8.21], [6.86, 1.13, 8.41], [4.9, 2.5, 8.64], [4.9, 7.91, 8.94], [6.86, 6.41, 9.24], [4.9, 5.17, 10.02], [4.91, 3.42, 10.31], [6.86, 2.94, 10.33], [6.86, 10.93, 10.58], [4.9, 9.54, 11.0], [6.86, 8.01, 11.31], [4.9, 3.0, 12.1], [6.86, 1.49, 12.4], [4.9, 0.09, 12.87], [4.9, 8.11, 13.12], [6.86, 7.63, 13.16], [6.86, 5.91, 13.64], [4.9, 4.45, 14.15], [6.86, 3.09, 14.31], [6.86, 8.59, 14.79], [4.9, 9.94, 14.95], [6.86, 0.41, 15.46], [6.86, 2.13, 15.94], [4.9, 2.61, 15.98], [4.9, 5.59, 16.23], [6.86, 6.99, 16.7], [4.9, 8.5, 17.01], [6.86, 2.49, 17.79], [4.9, 4.0, 18.09], [6.86, 5.41, 18.56], [6.86, 8.38, 18.81], [4.9, 8.87, 18.85], [4.9, 10.59, 19.33], [6.86, 1.05, 19.84], [4.9, 2.41, 20.0], [4.9, 7.91, 20.48], [6.86, 6.55, 20.64], [4.9, 5.09, 21.15], [4.9, 3.37, 21.63], [6.86, 2.88, 21.67], [6.86, 10.9, 21.92], [4.9, 9.5, 22.39], [6.86, 7.99, 22.69], [4.89, 3.0, 23.51], [6.87, 1.48, 23.83], [4.92, 0.15, 24.09], [4.91, 8.1, 24.48], [6.85, 7.51, 24.51], [6.61, 5.82, 25.06], [4.88, 4.25, 25.64], [7.07, 3.15, 25.96], [7.1, 8.59, 25.99], [4.95, 9.88, 26.07], [6.66, 0.51, 26.61], [7.05, 2.08, 27.44], [4.78, 2.62, 27.47], [4.98, 5.45, 27.71], [6.92, 6.95, 28.09], [4.93, 8.51, 27.97], [6.51, 1.88, 49.49], [7.82, 9.0, 48.99], [4.9, 8.51, 48.95], [5.76, 0.72, 47.91], [2.51, 9.14, 47.87], [0.94, 9.24, 47.71], [3.69, 1.74, 47.7], [0.64, 10.76, 47.09], [0.42, 8.03, 46.67], [5.86, 9.95, 46.38], [0.43, 1.03, 46.0], [6.86, 0.7, 45.33], [4.33, 8.18, 45.91], [4.18, 10.97, 45.68], [1.63, 0.98, 44.94], [2.5, 9.76, 44.75], [4.93, 1.5, 44.17], [6.03, 9.29, 44.03], [3.28, 8.21, 43.25], [3.22, 10.95, 43.11], [0.77, 9.25, 43.08], [7.03, 9.38, 42.79], [1.68, 1.5, 42.48], [6.77, 10.83, 42.0], [6.69, 8.08, 41.78], [3.91, 9.72, 41.31], [6.4, 1.14, 41.0], [4.82, 1.05, 40.74], [2.37, 8.21, 40.67], [2.32, 10.98, 40.53], [7.38, 0.99, 39.74], [0.63, 9.75, 39.57], [3.16, 1.48, 39.06], [4.22, 9.29, 38.87], [1.47, 8.21, 38.09], [1.41, 10.95, 37.95], [6.79, 9.25, 37.91], [5.22, 9.38, 37.62], [7.71, 1.5, 37.32], [4.96, 10.83, 36.84], [4.88, 8.08, 36.61], [2.1, 9.72, 36.14], [4.59, 1.14, 35.84], [3.01, 1.05, 35.58], [0.56, 8.21, 35.5], [0.51, 10.98, 35.37], [5.58, 1.03, 34.58], [6.64, 9.92, 34.26], [1.49, 1.43, 33.97], [2.53, 9.73, 33.86], [7.48, 8.19, 32.88], [7.57, 10.95, 32.69], [4.94, 9.45, 32.48], [3.34, 9.62, 32.52], [6.72, 1.38, 31.38], [2.99, 10.94, 31.54], [2.79, 8.19, 31.81], [0.44, 9.31, 30.52], [2.51, 1.32, 30.71], [0.9, 1.27, 30.65], [6.5, 8.11, 30.28], [6.71, 10.68, 29.72], [3.2, 1.33, 29.26], [4.94, 9.5, 29.84], [6.51, 7.38, 49.49], [7.82, 3.51, 48.99], [4.9, 3.01, 48.95], [5.76, 6.22, 47.91], [2.51, 3.64, 47.87], [0.94, 3.74, 47.71], [3.69, 7.24, 47.7], [0.64, 5.26, 47.09], [0.42, 2.53, 46.67], [5.86, 4.45, 46.38], [0.43, 6.53, 46.0], [6.86, 6.2, 45.33], [4.33, 2.68, 45.91], [4.18, 5.47, 45.68], [1.63, 6.47, 44.94], [2.5, 4.26, 44.75], [4.93, 7.0, 44.17], [6.03, 3.79, 44.03], [3.28, 2.71, 43.25], [3.22, 5.45, 43.11], [0.77, 3.76, 43.08], [7.03, 3.88, 42.79], [1.68, 7.0, 42.48], [6.77, 5.33, 42.0], [6.69, 2.59, 41.78], [3.91, 4.23, 41.31], [6.4, 6.63, 41.0], [4.82, 6.55, 40.74], [2.37, 2.71, 40.67], [2.32, 5.48, 40.53], [7.38, 6.49, 39.74], [0.63, 4.25, 39.57], [3.16, 6.98, 39.06], [4.22, 3.79, 38.87], [1.47, 2.71, 38.09], [1.41, 5.45, 37.95], [6.79, 3.76, 37.91], [5.22, 3.88, 37.62], [7.71, 7.0, 37.32], [4.96, 5.33, 36.84], [4.88, 2.59, 36.61], [2.1, 4.23, 36.14], [4.59, 6.63, 35.84], [3.01, 6.55, 35.58], [0.56, 2.71, 35.5], [0.51, 5.48, 35.37], [5.56, 6.5, 34.56], [6.7, 4.05, 34.21], [1.27, 6.97, 33.97], [2.74, 3.6, 33.92], [7.73, 2.9, 32.67], [7.54, 5.49, 32.71], [5.08, 4.0, 32.5], [3.49, 3.89, 32.54], [5.9, 6.92, 32.26], [2.89, 5.37, 31.98], [3.0, 2.68, 31.51], [0.38, 4.51, 30.85], [2.73, 6.72, 31.04], [1.24, 6.61, 30.43], [6.79, 2.91, 29.2], [6.5, 5.43, 30.11], [3.88, 6.76, 29.94], [4.97, 4.06, 29.33]], "largest_force_eV_per_A": 0.021}, "notes_on_the_results": {"warnings": ["The comparison with measurements had no search of the whole zone, and took every spin–orbit shift from r²SCAN, so it doesn't test how the edges of Bi₂SiO₅ are found here."]}, "run_times": ["structure search with the learned potential PET-MAD and D3 (256 atoms): 1,230 s on 16 vCPUs (AMD EPYC).", "r²SCAN+rVV10 potentials and edges of a bulk crystal in our DFT code, 2 runs (16 to 32 atoms): 6 to 9 s each on 16 vCPUs (AMD EPYC).", "HSE06 band edges of a bulk crystal in our DFT code (32 atoms): 17 s on 60 vCPUs (AMD EPYC).", "HSE06 band edges of a bulk crystal in our DFT code (16 atoms): 21 s on 16 vCPUs (AMD EPYC).", "r²SCAN+rVV10 relaxation of a slab in our DFT code, 7 runs (128 to 256 atoms): 84 to 2,272 s each on 16 vCPUs (AMD EPYC, Intel Xeon).", "r²SCAN+rVV10 single point of a slab in our DFT code, 7 runs (128 to 256 atoms): 94 to 864 s each on 16 vCPUs (AMD EPYC, Intel Xeon).", "HSE06 band edges of La₂TiO₅, at listed points and over the zone, in our DFT code (32 atoms): 58 s on 16 vCPUs (AMD EPYC).", "HSE06 band edges of Bi₂SiO₅, at listed points and over the zone, in our DFT code (16 atoms): 19 s on 16 vCPUs (AMD EPYC).", "HSE06 band edges of Bi₂SiO₅ over the zone, without and with spin–orbit coupling, each started from r²SCAN, in our DFT code (16 atoms): 125 s on 16 vCPUs (Intel Xeon)."]}